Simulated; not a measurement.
{"formula": "Hf4Ir3Cu", "space_group": "Pmm2", "property": "Bader charges", "method": {"name": "r²SCAN, with Bader's analysis of the density", "program": "our DFT code", "known_error": "In our tests on over 100 crystals, our DFT code's and VASP's mean charges of an element differed by 0.01 e in the median, and by about 0.3 e at most, in perchlorates, where our DFT code's match a calculation with all the electrons."}, "notes": ["Sites are numbered by element in the order of the structure's list, and are given only where an element's atoms differ by 0.05 e or more.", "A Bader charge is not an oxidation state: in a salt it's usually smaller, and in an alloy it also counts how the atoms share the space.", "Our own script averages the atoms' charges, and gives any maximum of the density on a bond between two like atoms of a non-metal or metalloid to those atoms.", "Electrons between the atoms, as in an electride, count as an atom's unless the density has a maximum there.", "The values leave out spin–orbit coupling."], "structure": {"cell": {"a": 3.169, "b": 4.388, "c": 10.174}, "sites": [["Hf", "1a", 0, 0, 0], ["Hf", "1b", 0, 0.5, 0.2888], ["Hf", "1c", 0.5, 0, 0.4997], ["Hf", "1d", 0.5, 0.5, 0.7835], ["Ir", "1a", 0, 0, 0.7406], ["Ir", "1b", 0, 0.5, 0.5506], ["Ir", "1c", 0.5, 0, 0.2228], ["Cu", "1d", 0.5, 0.5, 0.0588]], "relaxed_in": "r²SCAN", "starting_structure": "a guess, made by putting other elements into another crystal's structure, and relaxing or resizing it with learned potentials"}, "values": {"mean_charges_e": {"Hf": 1.69, "Ir": -1.91, "Cu": -1.03}, "charges_of_unlike_sites_e": {"Hf1": 1.6, "Hf2": 1.69, "Hf3": 1.75, "Hf4": 1.71, "Ir1": -1.86, "Ir2": -1.84, "Ir3": -2.02}, "mean_basin_volumes_Å3": {"Hf": 13.3, "Ir": 23.5, "Cu": 17.6}}, "ground_state": {"method": "r²SCAN", "program": "our DFT code", "energy_above_hull_meV_per_atom": 33, "magnetic_order": "none"}, "run_times": {"this_property": ["Our DFT code, r²SCAN single point with Bader charges (8 atoms, 648 k-points): 1.8 min on 4 vCPUs (AMD EPYC)."]}}